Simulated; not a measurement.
{"formula": "Cu3Bi", "space_group": "P-3m1", "property": "Bader charges", "method": {"name": "r²SCAN+rVV10, with Bader's analysis of the density", "program": "our DFT code", "known_error": "In our tests on over 100 crystals, our DFT code's and VASP's mean charges of an element differed by 0.01 e in the median, and by about 0.3 e at most, in perchlorates, where our DFT code's match a calculation with all the electrons."}, "notes": ["Sites are numbered by element in the order of the structure's list, and are given only where an element's atoms differ by 0.05 e or more.", "A Bader charge is not an oxidation state: in a salt it's usually smaller, and in an alloy it also counts how the atoms share the space.", "Our own script averages the atoms' charges, and gives any maximum of the density on a bond between two like atoms of a non-metal or metalloid to those atoms.", "Electrons between the atoms, as in an electride, count as an atom's unless the density has a maximum there.", "The values leave out spin–orbit coupling."], "values": {"mean_charges_e": {"Cu": -0.05, "Bi": 0.16}, "charges_of_unlike_sites_e": {"Cu1": -0.01, "Cu2": 0.0, "Cu3": -0.15}, "mean_basin_volumes_Å3": {"Cu": 12.3, "Bi": 30.3}}, "structure": {"cell": {"a": 4.053, "c": 9.457}, "sites": [["Cu", "2c", 0, 0, 0.1303], ["Cu", "2d", "1/3", "2/3", 0.0515], ["Cu", "2d", "1/3", "2/3", 0.7962], ["Bi", "2d", "1/3", "2/3", 0.3479]], "relaxed_in": "r²SCAN+rVV10", "starting_structure": "a guess, made by putting other elements into another crystal's structure, and relaxing or resizing it with learned potentials"}, "ground_state": {"method": "r²SCAN+rVV10", "program": "our DFT code", "energy_above_hull_meV_per_atom": 113, "magnetic_order": "none"}, "run_times": {"this_property": ["Our DFT code, r²SCAN+rVV10 single point with Bader charges (8 atoms, 882 k-points): 39 s on 4 vCPUs (Intel Xeon)."]}}